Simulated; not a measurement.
{"series": "Ta at the grain boundaries of Cu (fcc)", "what_changes": "the boundary", "about": "These values are gathered from the members' own records, and the series may have further members that aren't given here. A pair of members is compared in the methods that have both. The methods disagree on it if two put it in opposite orders, each by more than any stated margin, and it's otherwise too close to tell if one is within that margin. Signs are counted likewise. A percentage is null where the mean size is within the margin. Agreement between methods doesn't show that they're right.", "quantities": [{"quantity": "segregation energy, in eV: the guest's lowest form at the boundary less its lowest in the bulk, so negative where it's bound", "methods_and_checks": ["r²SCAN relaxations, from a learned potential's search, with the other methods as single points on those structures, scaled to their own lattices. They're at 0 K, with one guest in a small periodic cell. In our tests on 14 cases in metals, twice the area moved the lowest segregation energy by 0.04 eV on average (6% of the mean size, and at most 0.20 eV), and the change in the work of separation by 0.05 eV on average (5% of the mean size, and at most 0.39 eV). Harder searches on other potentials found a form over 0.05 eV lower, in the bulk or at the boundary, in none of 40 random cases, and on the faces in 1 of 40. This sort missed its lab check, of segregation energies in metals. Differences between guests' enthalpies in one metal were off by 0.43 eV, or 139% of their measured size. The median of three of our higher-energy boundaries stood for a polycrystal. Ours is the lowest site's energy at 0 K, while a measurement is made hot, and averages over many sites."], "members": [{"member": "Σ3 (111)[1-10] symmetric tilt boundary", "r²SCAN": -0.01, "PBEsol": 0.0, "RPBE": -0.02}, {"member": "Σ11 (113)[1-10] symmetric tilt boundary", "r²SCAN": -0.29, "PBEsol": -0.3, "RPBE": -0.21}, {"member": "Σ7 (111) twist boundary", "r²SCAN": -0.34, "PBEsol": -0.32, "RPBE": -0.23}, {"member": "Σ3 (112)[1-10] symmetric tilt boundary", "r²SCAN": -0.29, "PBEsol": -0.31, "RPBE": -0.23}, {"member": "Σ9 (114)[1-10] symmetric tilt boundary", "r²SCAN": -0.6, "PBEsol": -0.6, "RPBE": -0.45}, {"member": "Σ9 (111)/(-1-15)[1-10] asymmetric tilt boundary", "r²SCAN": -0.47, "PBEsol": -0.49, "RPBE": -0.35}, {"member": "Σ27 (115)[1-10] symmetric tilt boundary", "r²SCAN": -0.57, "PBEsol": -0.58, "RPBE": -0.42}, {"member": "Σ11 (332)[1-10] symmetric tilt boundary", "r²SCAN": -0.42, "PBEsol": -0.45, "RPBE": -0.3}, {"member": "Σ5 (001) twist boundary", "r²SCAN": -0.49, "PBEsol": -0.49, "RPBE": -0.35}, {"member": "Σ13 (320)[001] symmetric tilt boundary", "r²SCAN": -0.8, "PBEsol": -0.81, "RPBE": -0.59}, {"member": "Σ9 (221)[1-10] symmetric tilt boundary", "r²SCAN": -0.31, "PBEsol": -0.32, "RPBE": -0.18}, {"member": "Σ19 (331)[1-10] symmetric tilt boundary", "r²SCAN": -0.52, "PBEsol": -0.53, "RPBE": -0.41}, {"member": "Σ13 (431)[-111] symmetric tilt boundary", "r²SCAN": -0.81, "PBEsol": -0.82, "RPBE": -0.57}, {"member": "Σ13 (510)[001] symmetric tilt boundary", "r²SCAN": -1.1, "PBEsol": -1.09, "RPBE": -0.78}, {"member": "Σ7 (321)[-111] symmetric tilt boundary", "r²SCAN": -0.78, "PBEsol": -0.79, "RPBE": -0.59}, {"member": "Σ5 (310)[001] symmetric tilt boundary", "r²SCAN": -1.1, "PBEsol": -1.1, "RPBE": -0.82}, {"member": "Σ17 (410)[001] symmetric tilt boundary", "r²SCAN": -1.09, "PBEsol": -1.09, "RPBE": -0.79}, {"member": "Σ5 (210)[001] symmetric tilt boundary", "r²SCAN": -0.55, "PBEsol": -0.57, "RPBE": -0.39}], "agreement": {"margin": 0.05, "all methods": {"on_each_member's_sign": {"agree": 17, "disagree": 0, "too_close_to_tell": 1}, "on_each_pair's_order": {"agree": 128, "disagree": 0, "too_close_to_tell": 25}}, "PBEsol against r²SCAN": {"on_each_member's_sign": {"agree": 17, "disagree": 0, "too_close_to_tell": 1}, "on_each_pair's_order": {"agree": 131, "disagree": 0, "too_close_to_tell": 22}, "mean_difference": -0.00667, "mean_absolute_difference_as_percent_of_the_mean_size": 1.9, "mean_absolute_difference_in_changes_between_members_as_percent_of_their_mean_size": 3.9}, "RPBE against r²SCAN": {"on_each_member's_sign": {"agree": 17, "disagree": 0, "too_close_to_tell": 1}, "on_each_pair's_order": {"agree": 128, "disagree": 0, "too_close_to_tell": 25}, "mean_difference": 0.159, "mean_absolute_difference_as_percent_of_the_mean_size": 27.3, "mean_absolute_difference_in_changes_between_members_as_percent_of_their_mean_size": 27.5}}}, {"quantity": "change in the ideal work of separation, in eV for each guest, when the boundary is parted into two free faces, with the guest in its lowest form on or just under either face", "methods_and_checks": ["r²SCAN relaxations, from a learned potential's search, with the other methods as single points on those structures, scaled to their own lattices. They're at 0 K, with one guest in a small periodic cell. In our tests on 14 cases in metals, twice the area moved the lowest segregation energy by 0.04 eV on average (6% of the mean size, and at most 0.20 eV), and the change in the work of separation by 0.05 eV on average (5% of the mean size, and at most 0.39 eV). Harder searches on other potentials found a form over 0.05 eV lower, in the bulk or at the boundary, in none of 40 random cases, and on the faces in 1 of 40. This sort passed its lab check, of the sign of a guest's effect on cohesion in metals. Most of those measurements are loose, and the size of the change is unchecked."], "members": [{"member": "Σ3 (111)[1-10] symmetric tilt boundary", "r²SCAN": -0.02, "PBEsol": -0.03, "RPBE": -0.01}, {"member": "Σ11 (113)[1-10] symmetric tilt boundary", "r²SCAN": -0.02, "PBEsol": 0.0, "RPBE": -0.06}, {"member": "Σ7 (111) twist boundary", "r²SCAN": 0.08, "PBEsol": 0.08, "RPBE": 0.02}, {"member": "Σ3 (112)[1-10] symmetric tilt boundary", "r²SCAN": 0.16, "PBEsol": 0.17, "RPBE": 0.11}, {"member": "Σ9 (114)[1-10] symmetric tilt boundary", "r²SCAN": 0.39, "PBEsol": 0.4, "RPBE": 0.32}, {"member": "Σ9 (111)/(-1-15)[1-10] asymmetric tilt boundary", "r²SCAN": 0.26, "PBEsol": 0.27, "RPBE": 0.16}, {"member": "Σ27 (115)[1-10] symmetric tilt boundary", "r²SCAN": 0.33, "PBEsol": 0.32, "RPBE": 0.18}, {"member": "Σ11 (332)[1-10] symmetric tilt boundary", "r²SCAN": 0.21, "PBEsol": 0.25, "RPBE": 0.12}, {"member": "Σ5 (001) twist boundary", "r²SCAN": 0.32, "PBEsol": 0.33, "RPBE": 0.2}, {"member": "Σ13 (320)[001] symmetric tilt boundary", "r²SCAN": 0.42, "PBEsol": 0.44, "RPBE": 0.26}, {"member": "Σ9 (221)[1-10] symmetric tilt boundary", "r²SCAN": -0.02, "PBEsol": 0.01, "RPBE": -0.1}, {"member": "Σ19 (331)[1-10] symmetric tilt boundary", "r²SCAN": 0.16, "PBEsol": 0.19, "RPBE": 0.12}, {"member": "Σ13 (431)[-111] symmetric tilt boundary", "r²SCAN": 0.32, "PBEsol": 0.36, "RPBE": 0.14}, {"member": "Σ13 (510)[001] symmetric tilt boundary", "r²SCAN": 0.76, "PBEsol": 0.76, "RPBE": 0.46}, {"member": "Σ7 (321)[-111] symmetric tilt boundary", "r²SCAN": 0.29, "PBEsol": 0.32, "RPBE": 0.15}, {"member": "Σ5 (310)[001] symmetric tilt boundary", "r²SCAN": 0.76, "PBEsol": 0.77, "RPBE": 0.5}, {"member": "Σ17 (410)[001] symmetric tilt boundary", "r²SCAN": 0.68, "PBEsol": 0.69, "RPBE": 0.41}, {"member": "Σ5 (210)[001] symmetric tilt boundary", "r²SCAN": 0.11, "PBEsol": 0.14, "RPBE": -0.01}], "agreement": {"margin": 0.05, "all methods": {"on_each_member's_sign": {"agree": 13, "disagree": 0, "too_close_to_tell": 5}, "on_each_pair's_order": {"agree": 118, "disagree": 0, "too_close_to_tell": 35}}, "PBEsol against r²SCAN": {"on_each_member's_sign": {"agree": 15, "disagree": 0, "too_close_to_tell": 3}, "on_each_pair's_order": {"agree": 132, "disagree": 0, "too_close_to_tell": 21}, "mean_difference": 0.0156, "mean_absolute_difference_as_percent_of_the_mean_size": 6.0, "mean_absolute_difference_in_changes_between_members_as_percent_of_their_mean_size": 6.4}, "RPBE against r²SCAN": {"on_each_member's_sign": {"agree": 13, "disagree": 0, "too_close_to_tell": 5}, "on_each_pair's_order": {"agree": 119, "disagree": 0, "too_close_to_tell": 34}, "mean_difference": -0.123, "mean_absolute_difference_as_percent_of_the_mean_size": 42.2, "mean_absolute_difference_in_changes_between_members_as_percent_of_their_mean_size": 34.9}}}]}